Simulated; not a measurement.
{"title": "Ordered monolayers of R–C≡CH (R = octyl) on bare Ta(110)", "method": "Plane-wave PAW DFT in VASP 6.6.1, at 0 K with no vibrations. rev-vdW-DF2 relaxed the structures, and r²SCAN+rVV10, optB88-vdW and BEEF-vdW are single points on those. The three vdW-DFs use VASP's recommended PAW datasets at 500 eV, and r²SCAN+rVV10 harder ones at 600 eV. The single points have real-space projectors, a dipole correction and on a metal a finer mesh of k-points than the relaxations. Smearing is Gaussian, of 0.15 eV on a metal and otherwise 0.03, and energies are extrapolated to none. At each density, rigid molecules with extended chains were packed from random starts, the learned potential PET-MAD-S with D3 relaxed and varied the best of those, and DFT relaxed the lowest few. The free molecule is the lowest of up to four conformers, with its chain extended.", "known_errors": "This kind of calculation missed our marks against measured monolayers, each of which was compared at its measured density, or else at the one with the lowest energy per molecule. For 33 layers the change of work function was off by 0.5 to 0.6 eV (69 to 87%, by the functional), mostly too negative, which is about as poor as guessing one value. Only 8 of those were measured from a clean face, and there rev-vdW-DF2 was off by 0.4 eV (56%). The tilts of 22 were off by 23° (109%), mostly too large. The thicknesses of 13 were off by 18%, and the densities of 18 by 19%, both mostly too small. The energies are unchecked. A second, harder search of 55 random layers found a packing over 0.1 eV lower for 3 of them, by up to 0.3 eV (16%). It moved their changes of work function, which depend strongly on the packing, by about 0.14 eV (12%) on average, and by up to 1.6 eV. Finer k-points moved 16 layers' energies by at most 0.02 eV (0.3% on average). The layer is a perfect crystal with at most three molecules in its cell, on a flat face. So small a cell can space the heads unevenly, which overstates a layer's crowding. A real layer has disordered chains, domains and pinholes, and may rebuild the face, as thiolates do on Cu, Ag and Au by binding adatoms. The search started from the stated form of the head, with acidic protons free to move, so another form may be lower. No barrier to forming the layer, or to its falling apart, was calculated. The energies leave out the entropy that a gas loses on binding, and any solvent, so they don't by themselves say which density forms. ", "face": {"name": "bare Ta(110)", "made": "The slab was cut from the bulk crystal, with 4 atomic layers. The lowest 2 are held at the bulk's places. It keeps the lattice constants of r²SCAN+rVV10, and was relaxed again in each layer's own cell."}, "molecule": {"formula": "C₁₀H₁₈", "smiles": "C#CCCCCCCCC", "R": "octyl"}, "equation": "R–C≡CH → RCC* + ½ H₂", "notation": "* marks what is on the face, and a negative energy is downhill from the clean face and the gas. A tilt is from the face's normal, and the thickness runs from the clean face's highest atom to each molecule's highest, both other than H, and is averaged over the cell's molecules. The change of work function is that of the vacuum level over the face, against that under the slab.", "layers": [{"molecules_per_nm²": 5.21, "area_per_molecule_Å²": 19.2, "molecules_in_the_cell": 2, "k_points": "5×9", "energy_of_the_equation_per_molecule_eV": {"rev-vdW-DF2": -4.34, "r²SCAN+rVV10": -4.72, "optB88-vdW": -4.45, "BEEF-vdW": -3.91}, "energy_per_area_in_rev-vdW-DF2_eV_per_nm²": -22.6, "change_of_work_function_eV": {"rev-vdW-DF2": -0.9, "r²SCAN+rVV10": -0.99, "optB88-vdW": -0.85, "BEEF-vdW": -0.79}, "work_function_of_the_clean_slab_eV": {"rev-vdW-DF2": 5.0, "r²SCAN+rVV10": 5.0, "optB88-vdW": 4.99, "BEEF-vdW": 5.01}, "tilt_of_each_tail_degrees": [11, 9], "thickness_Å": 11.8, "gauche_bonds_within_the_cell's_tails": 0, "each_molecule's_bonds_to_the_face_Å": ["C–Ta 2.02, C–Ta 2.21, C–Ta 2.22, C–Ta 2.25, C–Ta 2.34, C–Ta 2.37", "C–Ta 2.02, C–Ta 2.21, C–Ta 2.23, C–Ta 2.26, C–Ta 2.35, C–Ta 2.38"], "packings_relaxed_with_the_potential": 80, "DFT's_other_packings_above_it_eV_per_molecule": [0.16, 0.18]}, {"molecules_per_nm²": 4.35, "area_per_molecule_Å²": 23.0, "molecules_in_the_cell": 1, "k_points": "8×10", "energy_of_the_equation_per_molecule_eV": {"rev-vdW-DF2": -4.56, "r²SCAN+rVV10": -4.98, "optB88-vdW": -4.66, "BEEF-vdW": -4.11}, "energy_per_area_in_rev-vdW-DF2_eV_per_nm²": -19.8, "change_of_work_function_eV": {"rev-vdW-DF2": -1.0, "r²SCAN+rVV10": -1.12, "optB88-vdW": -0.94, "BEEF-vdW": -0.91}, "work_function_of_the_clean_slab_eV": {"rev-vdW-DF2": 5.03, "r²SCAN+rVV10": 5.01, "optB88-vdW": 4.99, "BEEF-vdW": 5.01}, "tilt_of_each_tail_degrees": [38], "thickness_Å": 9.9, "gauche_bonds_within_the_cell's_tails": 0, "each_molecule's_bonds_to_the_face_Å": ["C–Ta 2.01, C–Ta 2.21, C–Ta 2.21, C–Ta 2.22, C–Ta 2.38, C–Ta 2.39"], "packings_relaxed_with_the_potential": 55, "DFT's_other_packings_above_it_eV_per_molecule": [0.11]}, {"molecules_per_nm²": 3.72, "area_per_molecule_Å²": 26.8, "molecules_in_the_cell": 2, "k_points": "4×8", "energy_of_the_equation_per_molecule_eV": {"rev-vdW-DF2": -4.59, "r²SCAN+rVV10": -5.03, "optB88-vdW": -4.67, "BEEF-vdW": -4.09}, "energy_per_area_in_rev-vdW-DF2_eV_per_nm²": -17.1, "change_of_work_function_eV": {"rev-vdW-DF2": -1.01, "r²SCAN+rVV10": -1.14, "optB88-vdW": -0.97, "BEEF-vdW": -0.93}, "work_function_of_the_clean_slab_eV": {"rev-vdW-DF2": 4.99, "r²SCAN+rVV10": 5.01, "optB88-vdW": 4.99, "BEEF-vdW": 5.01}, "tilt_of_each_tail_degrees": [49, 49], "thickness_Å": 8.7, "gauche_bonds_within_the_cell's_tails": 0, "each_molecule's_bonds_to_the_face_Å": ["C–Ta 2.03, C–Ta 2.20, C–Ta 2.23, C–Ta 2.23, C–Ta 2.32, C–Ta 2.34", "C–Ta 2.03, C–Ta 2.22, C–Ta 2.22, C–Ta 2.24, C–Ta 2.37, C–Ta 2.37"], "packings_relaxed_with_the_potential": 78}], "between_the_densities": {"molecules_per_nm²_with_the_lowest_energy_per_molecule": {"rev-vdW-DF2": 3.72, "r²SCAN+rVV10": 3.72, "optB88-vdW": 3.72, "BEEF-vdW": 4.35}, "one_density_is_within_0.05_eV_of_the_lowest_in_every_method": true, "energy_of_each_added_molecule_eV": {"from 3.72 to 4.35 per nm²": {"rev-vdW-DF2": -4.4, "r²SCAN+rVV10": -4.7, "optB88-vdW": -4.6, "BEEF-vdW": -4.3}, "from 4.35 to 5.21 per nm²": {"rev-vdW-DF2": -3.2, "r²SCAN+rVV10": -3.5, "optB88-vdW": -3.4, "BEEF-vdW": -2.9}}, "note": "An added molecule's energy is a small difference between two layers, which magnifies their errors several times."}, "structure_of_one_layer": {"molecules_per_nm²": 4.35, "cell_Å": [[4.754, 2.689, 0.0], [-3.803, 2.689, 0.0], [0.0, 0.0, 36.0]], "atoms_Å": ["Ta 0.95 1.34 1.00 held", "Ta 1.90 2.69 3.33 held", "Ta -1.90 1.34 5.64", "Ta -0.94 2.63 7.98", "Ta 0.00 4.03 1.00 held", "Ta 0.00 0.00 3.33 held", "Ta 0.96 1.34 5.64", "Ta 1.98 2.63 8.05", "Ta -1.90 1.34 1.00 held", "Ta -0.95 2.69 3.33 held", "Ta 0.01 4.03 5.66", "Ta 0.06 0.01 7.97", "C -3.17 6.28 9.20", "C -4.28 7.06 9.53", "C -4.57 7.37 11.01", "C -3.46 8.23 11.63", "C -3.75 8.64 13.07", "C -2.65 9.50 13.68", "C -2.93 9.93 15.12", "C -1.82 10.78 15.74", "C -2.10 11.19 17.18", "C -0.98 12.05 17.78", "H -5.54 7.89 11.11", "H -4.66 6.41 11.56", "H -2.50 7.68 11.57", "H -3.33 9.14 11.01", "H -3.89 7.73 13.70", "H -4.71 9.18 13.12", "H -2.50 10.41 13.05", "H -1.68 8.95 13.64", "H -3.88 10.49 15.16", "H -3.09 9.02 15.74", "H -0.86 10.22 15.69", "H -1.66 11.69 15.12", "H -3.06 11.74 17.23", "H -2.24 10.28 17.80", "H -0.02 11.51 17.79", "H -1.21 12.36 18.81", "H -0.83 12.97 17.19"]}, "run_times": ["rev-vdW-DF2 relaxation of a molecule in VASP, with the learned potential PET-MAD-S choosing the steps (28 atoms): 249 s on 32 vCPUs (AMD EPYC).", "single points of a molecule in VASP, in rev-vdW-DF2, optB88-vdW, BEEF-vdW (28 atoms): 320 s on 32 vCPUs (AMD EPYC).", "single points of a molecule in VASP, in r²SCAN+rVV10 (28 atoms): 280 s on 32 vCPUs (AMD EPYC).", "rev-vdW-DF2 relaxation of a molecule in VASP, with the learned potential PET-MAD-S choosing the steps (2 atoms): 160 s on 8 vCPUs (AMD EPYC).", "single points of a molecule in VASP, in rev-vdW-DF2, optB88-vdW, BEEF-vdW (2 atoms): 206 s on 8 vCPUs (AMD EPYC).", "single points of a molecule in VASP, in r²SCAN+rVV10 (2 atoms): 183 s on 8 vCPUs (AMD EPYC).", "search over packings with the learned potential PET-MAD-S and D3, 2 runs (74 to 82 atoms): 445 to 478 s each on 32 vCPUs (AMD EPYC).", "rev-vdW-DF2 relaxation in VASP, with the learned potential PET-MAD-S choosing the steps, 6 runs (74 to 82 atoms): 1,096 to 2,044 s each on 32 vCPUs (AMD EPYC, Intel Xeon).", "rev-vdW-DF2 relaxation in VASP, with the learned potential PET-MAD-S choosing the steps, 10 runs (12 to 39 atoms): 459 to 1,644 s each on 16 vCPUs (AMD EPYC, Intel Xeon).", "single points in VASP, in rev-vdW-DF2, optB88-vdW, BEEF-vdW, 3 runs (74 to 82 atoms): 2,070 to 2,778 s each on 32 vCPUs (AMD EPYC).", "single points in VASP, in r²SCAN+rVV10, 6 runs (12 to 82 atoms): 2,041 to 4,912 s each on 32 vCPUs (AMD EPYC, Intel Xeon).", "single points in VASP, in rev-vdW-DF2, with spin, 2 runs (74 to 82 atoms): 826 to 941 s each on 32 vCPUs (AMD EPYC).", "single points in VASP, in rev-vdW-DF2, optB88-vdW, BEEF-vdW, 5 runs (12 to 39 atoms): 1,430 to 4,315 s each on 16 vCPUs (AMD EPYC).", "search over packings with the learned potential PET-MAD-S and D3 (39 atoms): 236 s on 16 vCPUs (AMD EPYC).", "single points in VASP, in rev-vdW-DF2, with spin (39 atoms): 610 s on 16 vCPUs (AMD EPYC)."]}